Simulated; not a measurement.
{"formula": "MnAs4", "space_group": "C2/m", "property": "Bader charges", "method": {"name": "r²SCAN, with Bader's analysis of the density", "program": "our DFT code", "known_error": "In our tests on over 100 crystals, our DFT code's and VASP's mean charges of an element differed by 0.01 e in the median, and by about 0.3 e at most, in perchlorates, where our DFT code's match a calculation with all the electrons."}, "notes": ["Sites are numbered by element in the order of the structure's list, and are given only where an element's atoms differ by 0.05 e or more.", "A Bader charge is not an oxidation state: in a salt it's usually smaller, and in an alloy it also counts how the atoms share the space.", "Our own script averages the atoms' charges, and gives any maximum of the density on a bond between two like atoms of a non-metal or metalloid to those atoms.", "Electrons between the atoms, as in an electride, count as an atom's unless the density has a maximum there.", "The remaining notes are on the crystal's structure and ground state.", "r²SCAN can give a metal moments that are too large, or that the real one lacks, and can choose the wrong order."], "caution": "The crystal's structure or ground state is in some doubt; see the notes after the results.", "structure": {"cell": {"a": 10.935, "b": 3.893, "c": 5.259, "beta": 106.01}, "sites": [["Mn", "2a", 0, 0, 0], ["As", "4i", 0.2306, 0, 0.3377], ["As", "4i", 0.4404, 0, 0.2598]], "relaxed_in": "r²SCAN", "starting_structure": "a guess, made by putting other elements into another crystal's structure, and relaxing or resizing it with learned potentials"}, "values": {"mean_charges_e": {"Mn": 0.92, "As": -0.23}, "charges_of_unlike_sites_e": {"As1": -0.1, "As2": -0.36}, "mean_basin_volumes_Å3": {"Mn": 12.5, "As": 23.8}}, "ground_state": {"method": "r²SCAN", "program": "our DFT code", "energy_above_hull_meV_per_atom": 74, "magnetic_order": "antiferromagnetic"}, "notes_on_the_results": {"notes": ["The remaining notes are on the crystal's structure and ground state.", "In its magnetic order, a distortion shifts atoms by up to 0.01 Å, which is averaged out in the structure that is given."]}, "run_times": {"this_property": ["Our DFT code, r²SCAN single point with Bader charges (20 atoms, 256 k-points, spin-polarised): 4.5 min on 16 vCPUs (Intel Xeon)."]}}